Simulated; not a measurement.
{"property": "nucleation of a metal on a surface: a small cluster, flat against heaped", "metal": "Cu", "atoms": 6, "substrate": "Cu(111)", "series": ["Cu clusters on Cu(111), by the number of atoms", "Clusters of 6 atoms on Cu(111), by the metal", "Clusters of 6 Cu atoms, by the substrate"], "slab": "The slab was cut from the bulk crystal, and its lowest 32 atoms are held. Its cell has 64 atoms.", "method": "Plane-wave PAW DFT, with a dipole correction, a 3×3 k-mesh and 0.15 eV of Gaussian smearing, from which the energies are extrapolated to none. r²SCAN+rVV10 (cutoff 450 eV) chose the structures. RPBE (420 eV) and PBEsol (420 eV) relaxed those again wherever they give a value, with no wider search. Each of these has its own lattice constant. In the DFT code each final energy had a search for lower electronic states with collinear spins, which doesn't try every magnetic order. There is no spin–orbit, zero-point or thermal term, and no vibrations were calculated. The free atom is in each method's lowest state, which needn't be the real atom's.", "search": "The learned potentials PET-MAD-S v1.6.0 and PET-OMat-S v1.0.0 (with D3) relaxed 220 random, grown and altered starts, and any that split or came within 4.3 Å of its periodic image was dropped. r²SCAN+rVV10 at 450 eV on a 2×2 k-mesh shifted off Γ began to relax 21 of their low structures, and went on with 7, of which 4 had the full settings. A potential also chose some of the relaxations' steps, but every structure here ends on DFT's own forces (at most 0.06 eV/Å, or 0.08 in the other relaxed methods).", "definitions": "A cluster is heaped if an atom sits on top of others, or stands over 1.2 Å above one and clearly further from the slab, so an upright one counts. Any other is called flat, and can be tilted, puckered or even three-dimensional. Either may be a saddle. One under which a bond of the slab has parted counts apart, as reacted. Reactions, alloying and defects weren't searched for. But for their difference, the energies are of the lower of flat and heaped, and a positive binding is a gain.", "known_errors": "This method missed our own marks against measurements. In r²SCAN+rVV10, dimers' binding on metals had a median error of 47% (0.09 eV; always guessing the measured median gives 34%), too strong in 6 of 14, with the right sign in 10 of 11 changes over 0.1 eV. Lone atoms' binding, nearly all on metals, had a median error of 26% (0.53 eV; always guessing the measured median gives 15%), too strong in 21 of 26, with the right sign in 48 of 62 changes over 0.1 eV. Whether the flat cluster of six is the lower gave the observed wetting in 50 of 59 pairs, and wrongly said 'wets' in 9 and 'does not wet' in 0, while guessing that metals alone are wetted gets 50. No nitride, silica or passivated face was among these. A search of twice the effort from another seed, on 25 random pairs of this sort, ended over 0.1 eV lower for 8 of 129 structures and as much higher for 1 (by at most 1.2 eV, or 11% of that one's binding against free atoms). It found 6 forms that the first hadn't, and missed 3. With a denser mesh (and a metal one layer thicker) or a wider sheet, the binding per atom of 12 clusters of four against free atoms moved by at most 0.09 eV (2%). Heaped less flat moved by at most 0.11 eV (10% of its mean size), but for one case whose new search missed the lowest heap, by 2.0 eV.", "energies_eV": {"heaped less flat, for the whole cluster (positive if flat is lower)": {"r²SCAN+rVV10": 0.43, "RPBE": 0.29, "PBEsol": 0.4}, "binding per atom, against lone adatoms": {"r²SCAN+rVV10": 0.42, "RPBE": 0.3, "PBEsol": 0.44}, "binding of the last atom, against a lone adatom": {"r²SCAN+rVV10": 0.67, "RPBE": 0.48, "PBEsol": 0.67}, "energy per atom over the bulk metal": {"r²SCAN+rVV10": 0.53, "RPBE": 0.4, "PBEsol": 0.52}, "binding per atom, against free atoms": {"r²SCAN+rVV10": 3.61, "RPBE": 2.63, "PBEsol": 3.55}, "binding against two clusters, of 4 and 2 atoms": {"r²SCAN+rVV10": 1.07, "RPBE": 0.79, "PBEsol": 1.08}, "binding against two clusters, of 3 and 3 atoms": {"r²SCAN+rVV10": 1.17, "RPBE": 0.9, "PBEsol": 1.18}}, "agreement_on_the_sign": {"heaped less flat, for the whole cluster (positive if flat is lower)": "all 3 methods agree", "binding per atom, against lone adatoms": "all 3 methods agree"}, "structures_in_r²SCAN+rVV10": {"surface_cell_ang": [[10.07, 0.0], [5.04, 8.72]], "flat": {"shape": "planar", "raised_atoms": 0, "distances_between_neighbours_ang": [2.45, 2.45, 2.45, 2.45, 2.45, 2.45, 2.45, 2.45, 2.45], "each_atom's_nearest_in_the_slab_ang": ["Cu 2.46, Cu 2.46, Cu 2.46", "Cu 2.46, Cu 2.46, Cu 2.46", "Cu 2.38, Cu 2.38, Cu 2.43", "Cu 2.46, Cu 2.46, Cu 2.46", "Cu 2.38, Cu 2.38, Cu 2.43", "Cu 2.38, Cu 2.39, Cu 2.43"], "heights_over_the_clean_slab's_highest_atom_but_H_ang": [1.94, 1.94, 1.89, 1.94, 1.89, 1.89], "largest_move_of_a_slab_atom_but_H_ang": 0.07, "bader_charge_e": 0.03, "atoms'_Hirshfeld_moments_muB": [0.0, 0.0, 0.0, 0.0, 0.0, 0.0], "moment_of_the_cell_muB": 0.0, "work_function_eV": 4.3, "binding_within_the_cluster_lifted_off_and_frozen_eV": 11.98, "binding_of_that_frozen_cluster_to_the_slab_eV": 9.68, "distance_to_its_periodic_image_ang": 5.2, "atoms_from_its_middle_ang": ["Cu 0.00 -1.41 0.03", "Cu -1.22 0.71 0.03", "Cu 2.45 -1.41 -0.03", "Cu 1.22 0.71 0.03", "Cu 0.00 2.82 -0.03", "Cu -2.45 -1.41 -0.03"], "nearest_slab_atoms_ang": ["Cu -1.30 2.21 -1.93", "Cu 1.26 -2.23 -1.93", "Cu 1.30 2.21 -1.93", "Cu 2.56 0.02 -1.93", "Cu -2.56 0.02 -1.93", "Cu -1.26 -2.23 -1.93", "Cu 0.00 4.38 -1.90", "Cu 3.79 -2.19 -1.90", "Cu -3.79 -2.19 -1.90", "Cu 0.00 0.00 -1.99"]}, "heaped": {"shape": "three-dimensional", "raised_atoms": 1, "distances_between_neighbours_ang": [2.34, 2.37, 2.37, 2.43, 2.43, 2.45, 2.45, 2.5, 2.52, 2.52], "each_atom's_nearest_in_the_slab_ang": ["Cu 2.42, Cu 2.42, Cu 2.42", "Cu 3.14", "Cu 2.38, Cu 2.44, Cu 2.44", "Cu 2.33, Cu 2.45, Cu 2.59", "Cu 2.33, Cu 2.44, Cu 2.60", "Cu 2.38, Cu 2.44, Cu 2.45"], "heights_over_the_clean_slab's_highest_atom_but_H_ang": [1.86, 3.04, 1.94, 1.93, 1.93, 1.94], "largest_move_of_a_slab_atom_but_H_ang": 0.13, "bader_charge_e": 0.03, "atoms'_Hirshfeld_moments_muB": [0.0, 0.0, 0.0, 0.0, 0.0, 0.0], "moment_of_the_cell_muB": 0.0, "work_function_eV": 4.48, "binding_within_the_cluster_lifted_off_and_frozen_eV": 12.07, "binding_of_that_frozen_cluster_to_the_slab_eV": 9.16, "distance_to_its_periodic_image_ang": 5.9, "atoms_from_its_middle_ang": ["Cu -1.78 1.03 -0.25", "Cu -0.02 0.01 0.93", "Cu 0.82 -1.92 -0.17", "Cu -1.59 -1.49 -0.17", "Cu 0.49 2.12 -0.17", "Cu 2.07 0.25 -0.17"], "nearest_slab_atoms_ang": ["Cu -0.60 1.80 -2.21", "Cu -1.86 -0.38 -2.21", "Cu 2.03 -2.61 -2.10", "Cu 3.28 -0.44 -2.10", "Cu -3.12 1.80 -2.10", "Cu 0.72 -0.41 -2.09", "Cu -0.54 -2.62 -2.07", "Cu 2.00 1.78 -2.07", "Cu -3.04 -2.59 -2.02", "Cu 0.72 3.93 -2.02"]}}, "lone_adatom": {"binding_against_the_free_atom_eV": {"r²SCAN+rVV10": 3.19, "RPBE": 2.34, "PBEsol": 3.11}, "in_r²SCAN+rVV10": {"each_atom's_nearest_in_the_slab_ang": ["Cu 2.35, Cu 2.35, Cu 2.35"], "heights_over_the_clean_slab's_highest_atom_but_H_ang": [1.81], "largest_move_of_a_slab_atom_but_H_ang": 0.04, "bader_charge_e": 0.04, "atoms'_Hirshfeld_moments_muB": [0.0], "moment_of_the_cell_muB": 0.0, "work_function_eV": 4.52}}, "free_atom's_unpaired_electrons": {"r²SCAN+rVV10": 1.0, "RPBE": 1.0, "PBEsol": 1.0}, "bulk_metal_cohesive_energy_eV": {"r²SCAN+rVV10": 4.14, "RPBE": 3.04, "PBEsol": 4.08}, "clean_slab_in_r²SCAN+rVV10": {"work_function_eV": 4.93}, "other_runs": "Those of the lone adatom, the clean slab and the other references are in this pair's record of two atoms, and each smaller cluster's in its own.", "run_times": ["search for a cluster's structures on the learned potential PET-MAD-S v1.6.0 (70 atoms): 798 s on 8 vCPUs (AMD EPYC).", "search for a cluster's structures on the learned potential PET-OMat-S v1.0.0 (70 atoms): 319 s on 8 vCPUs (AMD EPYC).", "r²SCAN+rVV10 points of a first look at a cluster (first steps chosen on PET-MAD-S v1.6.0, corrected to them), in the DFT code, 14 runs (70 atoms): 67 to 112 s each on 8 vCPUs (AMD EPYC, Intel Xeon).", "r²SCAN+rVV10 points of a first look at a cluster (first steps chosen on PET-OMat-S v1.0.0, corrected to them), in the DFT code, 7 runs (70 atoms): 64 to 106 s each on 8 vCPUs (AMD EPYC).", "r²SCAN+rVV10 points that relax a cluster, with the search for lower states (first steps chosen on PET-MAD-S v1.6.0, corrected to them), in the DFT code, 3 runs (70 atoms): 523 to 638 s each on 16 vCPUs (AMD EPYC).", "r²SCAN+rVV10 points that relax a cluster, with the search for lower states (first steps chosen on PET-OMat-S v1.0.0, corrected to them), in the DFT code (70 atoms): 623 s on 16 vCPUs (AMD EPYC).", "RPBE points that relax a cluster, with the search for lower states (first steps chosen on PET-MAD-S v1.6.0, corrected to them), in the DFT code (70 atoms): 322 s on 16 vCPUs (AMD EPYC).", "PBEsol points that relax a cluster, with the search for lower states (first steps chosen on PET-MAD-S v1.6.0, corrected to them), in the DFT code (70 atoms): 253 s on 16 vCPUs (AMD EPYC).", "r²SCAN+rVV10 single points of a cluster lifted off its slab, with the search for lower states, in the DFT code, 2 runs (6 atoms): 63 to 65 s each on 8 vCPUs (AMD EPYC).", "RPBE points that relax a cluster, with the search for lower states (first steps chosen on PET-OMat-S v1.0.0, corrected to them), in the DFT code (70 atoms): 290 s on 16 vCPUs (AMD EPYC).", "PBEsol points that relax a cluster, with the search for lower states (first steps chosen on PET-OMat-S v1.0.0, corrected to them), in the DFT code (70 atoms): 276 s on 16 vCPUs (AMD EPYC)."]}